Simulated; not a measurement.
{"formula": "BiAl2Te4", "space_group": "P4/nnc", "property": "band gap", "method": {"name": "HSE06, without phonons or spin–orbit coupling, but for the values that name the coupling", "program": "dft", "known_error": "In our tests on 56 compounds of Tl, Pb or Bi, HSE06 without spin–orbit coupling missed the measured gap by 0.5 eV on average, and was usually too wide."}, "notes": ["HSE06's band edges were sought on its k-mesh, at points where the ground state's bands lie at or near their edges, and where its own levels pointed to a narrower gap. So a place that symmetry doesn't fix is usually taken from those bands, and is only rough.", "The change that spin–orbit coupling makes to the gap is from HSE06 made self-consistent with it.", "HSE06's band edges weren't searched for again with the coupling, so its gap with that may really be narrower.", "In our tests on 16 gaps under 4 eV, HSE06 with the coupling was 0.2 eV narrower than measured on average, and it can be 1 eV narrower in an ionic crystal.", "Coordinates of k are in the reciprocal axes of the conventional cell."], "caution": "The crystal's structure or ground state is in some doubt; see the notes after the results.", "values": {"band_gap_eV": 2.13, "gap_type": "indirect", "valence_top_at": "M", "conduction_bottom_at": "near k = (0.24, 0.09, 0.49)", "least_direct_gap_eV": 2.31, "least_direct_gap_at": "near k = (0.4, 0.4, 0)", "band_gap_with_spin_orbit_eV": 1.32, "least_direct_gap_with_spin_orbit_eV": 1.48}, "structure": {"origin_choice": 2, "cell": {"a": 8.326, "c": 13.479}, "sites": [["Bi", "4e", 0.25, 0.25, 0.1327], ["Al", "4c", 0.25, 0.75, 0.75], ["Al", "4d", 0.25, 0.75, 0], ["Te", "16k", 0.0706, 0.5853, 0.1254]], "relaxed_in": "r²SCAN+rVV10", "starting_structure": "a guess, made by putting other elements into another crystal's structure, and relaxing or resizing it with learned potentials"}, "ground_state": {"method": "r²SCAN+rVV10", "program": "dft", "energy_above_hull_meV_per_atom": 0, "band_gap_eV": 1.82, "band_gap_with_spin_orbit_eV": 1.08, "magnetic_order": "none"}, "notes_on_the_results": {"notes": ["The remaining notes are on the crystal's structure and ground state.", "The ground state's band edges weren't searched for again with spin–orbit coupling, so its gap with that may be too wide."]}, "run_times": {"this_property": ["HSE06 single point with band energies, 2 runs (28 atoms): 30 s (4 k-points, bands at 3 k-points) and 38 s (8 k-points, bands at 5 k-points) on 32 vCPUs.", "HSE06+SOC single point with band energies (28 atoms, 4 k-points, bands at 3 k-points): 3.4 min on 32 vCPUs (Intel Xeon).", "Together these used 2.4 vCPU-hours."]}}